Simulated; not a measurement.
{"formula": "In8IrO8", "space_group": "Fm-3m", "property": "phonon-limited electrical resistivity", "method": {"name": "An attempt at harmonic phonons and their coupling to the electrons by linear response in r²SCAN, without spin–orbit coupling", "program": "dft", "known_error": "In our tests, several metals that have been made had an imaginary phonon in PBEsol, and of the 48 that didn't, three had one in r²SCAN."}, "notes": ["The run wasn't on the structure given, but on the one to which it relaxes again in r²SCAN without moments.", "The remaining notes are on the crystal's structure and ground state.", "Without a U, r²SCAN can turn an insulating oxide or halide with moments into a metal.", "r²SCAN can give a metal moments that are too large, or that the real one lacks, and can choose the wrong order."], "structure": {"cell": {"a": 10.26}, "sites": [["In", "8c", 0.25, 0.25, 0.25], ["In", "24e", 0.2557, 0, 0], ["Ir", "4a", 0, 0, 0], ["O", "32f", 0.3662, 0.3662, 0.3662]], "relaxed_in": "r²SCAN", "starting_structure": "a guess, made by putting other elements into another crystal's structure, and relaxing or resizing it with learned potentials"}, "values": {"resistivity_300K_microohm_cm": null}, "ground_state": {"method": "r²SCAN", "program": "dft", "energy_above_hull_meV_per_atom": 47, "magnetic_order": "ferromagnetic", "kind_of_order_is_decided_in_this_method": false}, "notes_on_the_results": {"notes": ["No value is given. The ground state has moments, which a run in PBEsol didn't keep, and this calculation is of the crystal without them.", "In r²SCAN it has an imaginary harmonic phonon, of 1.0i meV at q = (0.5, 0.5, 0) in the reciprocal axes of the cell that is given, which is small enough to be an error of the meshes or the functional. In that phonon, In has 48% of the atoms' mean square displacement and O 47%. Of the mean square motion between In and its nearest neighbours (O), 6% is along the bonds and the rest across them. The interpolated phonons have a larger imaginary one, of 2.5i meV, which may be a real instability or the interpolation's fault. There were 2 runs, in which the phonons' mesh, the k-points and the Fermi surface's mesh stood for supercells of the following widths. At 15, 29 and 87 Å, some phonons came out imaginary between the calculated wavevectors. At 18, 36 and 107 Å, a calculated phonon was imaginary, at 1.0i meV. No larger mesh was tried, by our limits on a calculation's memory and time.", "The remaining notes are on the crystal's structure and ground state.", "The ground state's Fermi level lies less than 0.1 eV below a gap of about 1.0 eV, with 1 hole between them for every 17 atoms."]}, "run_times": {"this_property": ["r²SCAN single point, 2 runs (17 atoms): 7 s (4×4×4 k-mesh) and 13 s (7×7×7 k-mesh) on 4 vCPUs (AMD EPYC).", "r²SCAN relaxation (17 atoms, 5×5×5 k-mesh, 4 steps): 8 s on 16 vCPUs (AMD EPYC).", "r²SCAN DFPT electron–phonon coupling with its ground state, Boltzmann resistivity and Eliashberg equations, completed despite an imaginary phonon, 2 runs (17 atoms): 9.2 min (4×4×4 k-mesh, 2×2×2 q-mesh, 12×12×12 fine k- and q-mesh) and 28 min (128 k-points, 16-point q-mesh, 3,456-point fine k- and q-mesh) on 60 vCPUs (Intel Xeon).", "Together these used 38 vCPU-hours."]}}